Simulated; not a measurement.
{"film": "amorphous Sn–Zn oxide (Sn:Zn = 1:1)", "defect": "an oxygen vacancy", "series": "Oxygen vacancies in amorphous Sn–Zn oxide (Sn:Zn = 1:1), from site to site", "method": "Plane-wave PAW DFT in our DFT code, at the one k-point (¼, ¼, ¼) and at the film's own fixed lattice. r²SCAN found the structures, with the middle of a smooth cutoff at 330 eV in the searches and then at 540 eV. HSE06, DD-PBE0 and HISS are single points at those structures, at 510 eV. DD-PBE0 has 1/ε∞ = 0.263 of exact exchange, by the film's calculated ε∞, and HISS is a double range-separated hybrid. An even number of electrons was relaxed without spin, and then tested for a lower magnetic state in r²SCAN, but in the hybrids only at saddles with a narrow gap. \"HSE06, relaxed\" is no single point, but has each structure converged again in HSE06. At each charge DFT relaxed starting structures about the site, and for a full shell that stayed there a learned potential proposed more. The lowest form at the site was taken, which needn't be the lowest in the cell. Where hops were searched, it then settled, step by step, into any lower minimum that it reaches with its electrons kept, either over less than 0.2 eV or, if that minimum is no hop away, by a way no higher than its lowest hop. Values are for the settled form unless they say otherwise. A vacancy lies at that O site of the perfect film which is left over when all O are matched to those by the least movement, so it can move while trapped electrons stay on some of the same metals. An ionised one often settles at another site, and its main level then includes that move. Annealing, which wasn't done, would let an ionised one find lower sites and the glass close up further about it, and so raise its levels. Where no other start held two electrons, some moved metals or an O by 1 to 3 Å to make room for them, and how fast such a form arises is unknown. A hop moves an O or H by over 1.5 Å to another site, or changes what an H is bonded to. It keeps any trapped electrons at every minimum and saddle on its way, and in r²SCAN has a barrier back of at least 0.15 eV. Its barrier is r²SCAN's highest saddle over the start, with no zero-point energy or correction for images. Where it has several, those within 0.1 eV of that one were tested too, and some lower ones, as where its prefactor is large. Its rate adds the waiting time over any of them that lengthens the wait by a quarter or more in some method. An untested one may still be the slowest. A rate is along that one way, and counts no time in any minimum but the start. A hop's end may fall further. A single hop may be undone, so these aren't the activation energies of diffusion. Climbing-image nudged elastic bands (NEBs) ran towards the likeliest neighbouring minima. A saddle was sought at each hump, and any that converged was relaxed down both sides, until saddles, or NEBs with no hump, joined the two ends, or a few rounds had run. The lowest hops found are given, with each sort of end in turn. Rates are from harmonic transition-state theory with quantum modes and no thermal expansion, times Skodje and Truhlar's tunnelling factor for a parabolic barrier. A prefactor is one saddle's rate divided by exp(−barrier/kT), so it includes the zero-point energy, which the barrier leaves out. Every method's rate has r²SCAN's prefactor, in which any other mode within 15 cm⁻¹ of zero counts as 15. The modes are the whole cell's, at the lower cutoff. Structures and charges are r²SCAN's. A metal counts as bonded to O and to H within 2.6 and 2.35 Å for Sn and 2.5 and 2.25 Å for Zn. A bond to O is broken or made if it passes that by 0.15 Å on both sides. Coordinates are in Å from the O, the vacant site, the H or the middle of two H.", "film's_making": "The film is modelled by 6 cubic and periodic cells of 155 atoms, with no surface and no hydrogen of their own. They're fully oxidised (Sn at +4, Zn at +2), so no cation dopes them, and they have no carriers. A learned potential cooled each from a melt, at 30 K/ps from 1,900 to 700 K, at no pressure. Its cations began mixed at random, and cells so small can't show whether they would separate. r²SCAN relaxed the cells to zero pressure, though a cube keeps a shear stress, mostly of 1 to 2 GPa, and aged them: it put a vacancy (neutral, and +2) or a proton at each O, or a hydride beside each metal atom, relaxed, undid that and relaxed again, and kept forms that were over 0.04 eV lower with no O–O or metal–metal bond. A wider search can still find lower ones. A sputtered or ALD film isn't made so, and its structure may differ.", "known_errors": "A random sample of defects was repeated, across some tens of amorphous oxides of In or Sn with various other cations. At the same structures, 55 r²SCAN barriers differed in VASP by 0.04 eV (root mean square; 5% of their mean). Against the RPA at the same structures, 227 barriers differed by 14% of their mean in r²SCAN, 8% in HSE06, 7% in DD-PBE0 and 18% in HISS (root mean squares). On average r²SCAN's were 7% lower, and HISS's 7% higher. The following tests are of the same methods in amorphous In–Ga–Zn oxides, and not in this film. At 34 sites r²SCAN's search was repeated with twice the effort and another seed. Of their 50 lowest barriers, 37 stayed within 0.05 eV. The rest moved by a median of 24%, and three several-fold, mostly as the defect began in another form. At the full cutoff and with opposite finite differences, 12 hops' r²SCAN prefactors moved by 0.08 of a decade (root mean square; 20%), but the harmonic approximation itself wasn't tested. Converged again in cells eight times as large, in r²SCAN at the lower cutoff, 61 barriers moved by 0.10 eV (root mean square; 12% of their mean), and most where the defect rearranges the film widely. Nine more had saddles whose filled level lay over r²SCAN's conduction edge or within 0.3 eV of it, and at least four of those ionised. Even with their electrons kept at the defect, the nine fell by 25% on average (17% in HSE06 at those structures), and two by over 75%. ", "lab_check": "Nothing that this method gives for defects in this film has been checked against measurements. Against six measured amorphous oxides with Sn or Mg, HSE06's gaps were on average 31% too narrow, and HISS's and DD-PBE0's 12 and 15% off (root mean squares). What follows is of the same method in oxides of In, Ga and Zn alone. We found no measured barrier or rate that is known to be this defect's, so these values are unchecked. Models of films' anneals and transistors' drift that were built on like calculations have missed their tests against measurements.", "cell": {"atoms": "Sn31 Zn31 O93", "side_Å": 12.52, "film's_density_g/cm³": 6.2}, "site": "cell 5, site 72 (SnZn2), an O that was chosen at random, apart from its cell's others", "charges": [{"charge": "+2", "start": {"vacant_O_site_in_the_perfect_film,_which_isn't_the_chosen_one": {"its_metals_(and_how_many_O_each_has)": "Zn at 2.04 Å (5 O), Sn at 2.13 Å (6 O), Zn at 2.13 Å (4 O), Sn at 2.26 Å (7 O)", "Bader_charge_e": -1.29, "electron's_potential_energy_over_the_mean_at_O_eV": -0.32}}, "search": "24 relaxations at neighbouring places, 24 NEBs and 31 saddles", "hops": [{"hop": "the vacancy moves", "saddles_on_the_way": 1, "film's_change": {"furthest_move": "O by 2.19 Å", "move_over_0.5_Å": "3 O and 3 Zn", "bonds_broken": "2 Sn–O and 3 Zn–O", "bonds_made": "3 Sn–O and 4 Zn–O"}, "saddle": {"its_unstable_mode_moves_most": "O", "moving_O's_metals": "Sn at 2.03 Å (5 O), Sn at 2.13 Å (6 O)", "atoms_within_3.5_Å_of_the_moving_O_xyz": "O 0.00 0.00 0.00; Sn 1.00 -1.05 -1.42; Sn 0.56 2.00 0.46; Zn -1.45 -2.12 -0.03; O -1.43 1.73 1.42; O 1.82 1.65 -1.07; O -0.77 -1.88 1.79; O 1.58 -2.21 0.29; Sn 1.23 -1.35 2.06; Sn -2.38 1.37 -0.45; O -0.81 2.46 -1.11; O -2.77 -0.37 0.63; Sn -1.75 -0.12 2.50; O -0.42 -2.53 -1.71; O 0.21 0.11 3.13; O 0.65 0.08 -3.14", "imaginary_wavenumber_cm⁻¹": 97}, "end": {"metals_about_the_emptied_site": "Sn3"}, "end_over_the_start_eV": {"r²SCAN": -0.33, "HSE06": -0.25, "DD-PBE0": -0.25, "HISS": -0.18, "HSE06, relaxed": -0.28}, "barrier_eV": {"r²SCAN": 0.51, "HSE06": 0.6, "DD-PBE0": 0.61, "HISS": 0.75, "HSE06, relaxed": 0.6}, "barrier's_range_across_methods": {"eV": 0.23, "percent_of_their_mean": 38}, "repeats": [{"method": "Exact exchange with RPA correlation in our DFT code, on r²SCAN's orbitals, with a screening cutoff of 200 eV and at the same k-point and structures. The program warns of so coarse a mesh, but in one InGaZnO₄ cell a 2×2×2 one moved a level and two barriers by under 0.01 eV (about 1% of a barrier).", "barrier_eV": 0.63}], "zero-point_change_eV": -0.04, "rates": {"100 °C": {"prefactor_THz": 54.0, "log10_of_the_rate_per_second": {"r²SCAN": 6.8, "HSE06": 5.6, "DD-PBE0": 5.5, "HISS": 3.7, "HSE06, relaxed": 5.6}, "range_in_decades": 3.1}, "250 °C": {"prefactor_THz": 48.0, "log10_of_the_rate_per_second": {"r²SCAN": 8.7, "HSE06": 7.9, "DD-PBE0": 7.8, "HISS": 6.5, "HSE06, relaxed": 7.9}, "range_in_decades": 2.2}, "400 °C": {"prefactor_THz": 46.0, "log10_of_the_rate_per_second": {"r²SCAN": 9.8, "HSE06": 9.2, "DD-PBE0": 9.1, "HISS": 8.1, "HSE06, relaxed": 9.2}, "range_in_decades": 1.7}}}, {"hop": "the vacancy moves", "saddles_on_the_way": 4, "film's_change": {"furthest_move": "O by 1.99 Å", "move_over_0.5_Å": "5 O, 5 Zn and 1 Sn", "bonds_broken": "7 Zn–O", "bonds_made": "2 Sn–O and 5 Zn–O"}, "saddle": {"its_unstable_mode_moves_most": "O", "moving_O's_metals": "Zn at 1.87 Å (4 O), Sn at 1.97 Å (6 O)", "atoms_within_3.5_Å_of_the_moving_O_xyz": "O 0.00 0.00 0.00; Zn -0.20 -0.73 1.71; Sn 0.78 -1.09 -1.44; O 0.94 0.91 -2.29; Zn -2.36 -1.35 -0.66; O -0.83 -2.47 -1.05; O 0.79 -2.40 1.49; Zn -0.70 2.04 -2.15; O -1.77 2.42 -0.55; O 0.08 0.82 2.99; O 2.89 -0.71 -1.38; Zn -0.16 3.28 0.19; O -2.69 0.00 -2.03; O -2.02 -1.62 2.21; O -3.38 0.02 0.51", "imaginary_wavenumber_cm⁻¹": 85}, "end": {"metals_about_the_emptied_site": "SnZn3"}, "end_over_the_start_eV": {"r²SCAN": 0.02, "HSE06": 0.03, "DD-PBE0": 0.03, "HISS": 0.0, "HSE06, relaxed": 0.04}, "barrier_eV": {"r²SCAN": 0.68, "HSE06": 0.71, "DD-PBE0": 0.71, "HISS": 0.74, "HSE06, relaxed": 0.72}, "barrier's_range_across_methods": {"eV": 0.05, "percent_of_their_mean": 7}, "zero-point_change_eV": 0.0, "rates": {"100 °C": {"prefactor_THz": 2.6, "log10_of_the_rate_per_second": {"r²SCAN": 3.2, "HSE06": 2.8, "DD-PBE0": 2.8, "HISS": 2.5, "HSE06, relaxed": 2.7}, "range_in_decades": 0.7}, "250 °C": {"prefactor_THz": 2.7, "log10_of_the_rate_per_second": {"r²SCAN": 5.8, "HSE06": 5.6, "DD-PBE0": 5.6, "HISS": 5.4, "HSE06, relaxed": 5.5}, "range_in_decades": 0.5}, "400 °C": {"prefactor_THz": 2.8, "log10_of_the_rate_per_second": {"r²SCAN": 7.3, "HSE06": 7.1, "DD-PBE0": 7.1, "HISS": 6.9, "HSE06, relaxed": 7.1}, "range_in_decades": 0.4}}}, {"hop": "the vacancy moves", "saddles_on_the_way": 2, "film's_change": {"furthest_move": "O by 2.31 Å", "move_over_0.5_Å": "4 O, 4 Zn and 1 Sn", "bonds_broken": "2 Sn–O and 6 Zn–O", "bonds_made": "2 Sn–O and 5 Zn–O"}, "saddle": {"its_unstable_mode_moves_most": "O", "moving_O's_metals": "Zn at 1.85 Å (5 O), Sn at 1.90 Å (5 O)", "atoms_within_3.5_Å_of_the_moving_O_xyz": "O 0.00 0.00 0.00; Zn 1.16 -0.52 -1.35; Sn -1.08 1.23 0.97; O -0.37 0.07 2.63; O 1.12 -2.49 -1.13; O -2.88 0.26 0.72; O -1.23 2.67 -0.52; O 1.93 -1.73 1.50; O 1.23 1.04 -2.53; O 3.08 0.07 -0.45; Sn 2.67 0.10 1.62; Zn -2.78 -1.49 -0.46; Zn 0.52 2.75 -1.66; Zn -1.11 -1.72 2.78", "imaginary_wavenumber_cm⁻¹": 147}, "end": {"metals_about_the_emptied_site": "Sn2Zn"}, "end_over_the_start_eV": {"r²SCAN": -0.25, "HSE06": -0.28, "DD-PBE0": -0.27, "HISS": -0.24, "HSE06, relaxed": -0.29}, "barrier_eV": {"r²SCAN": 0.83, "HSE06": 0.83, "DD-PBE0": 0.84, "HISS": 0.93, "HSE06, relaxed": 0.82}, "barrier's_range_across_methods": {"eV": 0.11, "percent_of_their_mean": 13}, "zero-point_change_eV": -0.05, "rates": {"100 °C": {"prefactor_THz": 350.0, "log10_of_the_rate_per_second": {"r²SCAN": 3.3, "HSE06": 3.4, "DD-PBE0": 3.2, "HISS": 2.0, "HSE06, relaxed": 3.5}, "range_in_decades": 1.4}, "250 °C": {"prefactor_THz": 330.0, "log10_of_the_rate_per_second": {"r²SCAN": 6.5, "HSE06": 6.6, "DD-PBE0": 6.5, "HISS": 5.6, "HSE06, relaxed": 6.6}, "range_in_decades": 1.0}, "400 °C": {"prefactor_THz": 330.0, "log10_of_the_rate_per_second": {"r²SCAN": 8.3, "HSE06": 8.3, "DD-PBE0": 8.2, "HISS": 7.6, "HSE06, relaxed": 8.4}, "range_in_decades": 0.8}}}]}, {"charge": "0", "start": {"vacant_O_site_in_the_perfect_film": {"its_metals_(and_how_many_O_each_has)": "Zn at 1.89 Å (4 O), Zn at 2.03 Å (4 O), Sn at 2.06 Å (6 O)", "Bader_charge_e": -1.29, "electron's_potential_energy_over_the_mean_at_O_eV": 0.36}, "trapped_electrons": {"of_the_highest_filled_level": "Zn with 3 O has 22% (and gains 0.42 e), Sn with 5 O has 18% (and gains 0.71 e)", "closest_of_those_metals": "Zn–Sn at 3.18 Å, against 3.68 in the perfect film"}}, "search": "14 relaxations at neighbouring places, 13 NEBs and 19 saddles", "ionising": "It can give electrons to the conduction band. In r²SCAN the lowest such way found has its top 0.27 eV over the start. That is only an upper bound, and has no rate, since the band lies well over its true edge at this k-point.", "hops": "None with a converged saddle and its electrons trapped all the way was found within about 3.5 eV, which doesn't show that there is none.", "notes": ["The search went on past any minimum in which its electrons stayed on the same two metals, or in the same lone pair of a Sn, Sb or Ge, and counted that as its own site."]}], "note_on_the_runs": "A run of rough relaxations has up to four, with the time of all and the steps of the longest.", "run_times": ["rough r²SCAN relaxations of a search, in our DFT code, 12 runs (154 atoms): 226 to 1,709 s each on 4 vCPUs (AMD EPYC, Intel Xeon).", "rough r²SCAN bands, with their saddles and descents, in our DFT code, 37 runs (154 atoms): 242 to 5,679 s each on 4 vCPUs (AMD EPYC, Intel Xeon).", "r²SCAN saddle search and single point, in our DFT code, 4 runs (154 atoms): 396 to 422 s each on 8 vCPUs (Intel Xeon).", "single points in HSE06, DD-PBE0, HISS, with the search for lower states, in our DFT code, 6 runs (154 atoms): 34 to 49 s each on one H100.", "HSE06 saddle search and single point, in our DFT code, 3 runs (154 atoms): 25 to 32 s each on one H100.", "r²SCAN relaxation and single point, in our DFT code, 3 runs (154 atoms): 157 to 370 s each on 8 vCPUs (AMD EPYC, Intel Xeon).", "HSE06 relaxation and single point, in our DFT code, 3 runs (154 atoms): 19 to 24 s each on one H100.", "the whole cell's rough r²SCAN force constants, by finite differences, in our DFT code, 4 runs (154 atoms): 130 to 182 s each on one H100.", "single point with r²SCAN, then the RPA, in our DFT code, 2 runs (154 atoms): 73 to 76 s each on one H100."]}